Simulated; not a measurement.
{"formula": "Y2NbC2", "space_group": "C2/c", "property": "orbital make-up of the electronic states", "method": {"name": "r²SCAN, with Löwdin's projections of the states", "program": "our DFT code", "known_error": "In our tests on 61 crystals, our DFT code and VASP agreed within 0.05 eV on a centre and 1 point on a share nine times in ten, but another choice of orbitals often changes a share by 10 to 60% of itself, and typically moves a centre by 0.1 eV, or by 0.3 for an early metal's d and 0.7 for a metal's p."}, "notes": ["Our DFT code projects the states on free atoms' orbitals, made orthogonal by Löwdin's method, and our own script averages over energy, so counts and shares are approximate.", "A shell's centre is the mean energy of the middle 80% of its filled states, over all its element's atoms, and its marks are the means around their 10% and 90% points. Its count includes its share of the bonds, so a formally empty shell has one too.", "Energies are from the Fermi level, and states are counted down to −17 eV. A shell may have gaps between its marks, so its centre is a mean and needn't be a level. Weight in a distant band can pull a mark far out, and the centre too.", "Densities of states are of both spins, and are converged to about 5%, except beside narrow peaks and in dips. Those at the Fermi level are averaged over about 0.1 eV, so beside a steep edge they take in its tail.", "The rest of the states lies in shells that aren't named, such as most elements' outer s, or in no orbital, as between the atoms. Most metals' empty p shells aren't projected on, so their neighbours' counts and shares take in part of that weight.", "The d shell of Y is wide enough to take in part of the neighbours' states, so its weight in the filled states and at the Fermi level can be too high."], "structure": {"cell": {"a": 5.895, "b": 10.597, "c": 5.86, "beta": 107.4}, "sites": [["Y", "4e", 0, 0.0818, 0.25], ["Y", "4e", 0, 0.7591, 0.25], ["Nb", "4e", 0, 0.4514, 0.25], ["C", "8f", 0.2188, 0.4244, 0.9967]], "relaxed_in": "r²SCAN", "starting_structure": "a guess, made by putting other elements into another crystal's structure, and relaxing or resizing it with learned potentials"}, "values": {"filled_shells": {"Y 4d": {"electrons_per_atom": 1.9, "centre_eV": null, "lower_mark_eV": null, "upper_mark_eV": -0.3}, "Nb 4d": {"electrons_per_atom": 3.9, "centre_eV": null, "lower_mark_eV": null, "upper_mark_eV": -0.6}, "C 2p": {"electrons_per_atom": 3.3, "centre_eV": -2.79, "lower_mark_eV": -4.2, "upper_mark_eV": -1.6}}, "states_at_the_fermi_level_per_eV_per_atom": 0.41, "mean_states_per_eV_per_atom_in_ranges_from_the_fermi_level": {"−1.5 to 0 eV": 0.4, "−0.3 to 0 eV": 0.42, "0 to 0.3 eV": 0.47, "0 to 1.5 eV": 0.47}, "shares_at_the_fermi_level_percent": {"Y 4d": 55, "Nb 4d": 25, "C 2p": 9, "the rest": 10}, "states_at_the_fermi_level_per_eV_per_atom_of_its_element": {"Y 4d": 0.57, "Nb 4d": 0.52, "C 2p": 0.093}}, "ground_state": {"method": "r²SCAN", "program": "our DFT code", "energy_above_hull_meV_per_atom": 0, "magnetic_order": "none"}, "notes_on_the_results": {"notes": ["Part of Y 4d lies far down, among the s bands, which pull its lower mark down to −8.0 eV, and can pull its centre too, which comes out at −2.31 eV, so neither is given as a value.", "Part of Nb 4d lies far down, among the s bands, which pull its lower mark down to −7.7 eV, and can pull its centre too, which comes out at −2.91 eV, so neither is given as a value.", "Within 1.5 eV of the Fermi level the density of states, per eV and atom and averaged over about 0.1 eV, is highest (0.71) at −0.65 eV. Within 1.5 eV of the Fermi level it is lowest (0.11) at −1.30 eV."]}, "run_times": {"this_property": ["Our DFT code, r²SCAN single point with density of states (10 atoms, 7×7×7 k-mesh, 2,028-point k-mesh for the density of states): 34 s on 16 vCPUs (AMD EPYC)."]}}